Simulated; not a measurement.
{"reaction": "Ti(CF3)Cl3 → Ti(CF3)Cl2 + Cl", "what": "Loss of Cl from trichloro(trifluoromethyl)titanium as a radical, in the gas", "ligands": {"CF3": "trifluoromethyl"}, "about": "Each species is calculated as one uncharged molecule in vacuum, in its lowest form found, whatever its form in a real solid, liquid or vapour. Molecules are chosen to fill series, and some have never been made.", "series": ["Loss of Cl from M(CF3)Cl3 as a radical, in the gas", "Loss of X from Ti(CF3)X3 as a radical, in the gas", "Loss of Cl from TiCl3Z as a radical, in the gas"], "method": {"program": "The DFT code, in Gaussian basis sets, with all electrons and scalar relativity (X2C).", "structures": "Shapes, conformers and spins were searched with the learned potential OrbMol-v2. The lowest few of each spin were then relaxed in PBE0-D3(BJ), which also gave the harmonic vibrations. That used x2c-TZVPPall on C and H, and the energies' basis on other atoms."}, "no_result": "No intact minimum of Ti(CF3)Cl2 was found: in PBE0-D3(BJ) it rearranged as it relaxed, with 1 C–F bond broken.", "run_times": ["search over shapes, conformers and spins, with the learned potential OrbMol-v2, 2 runs (7 to 8 atoms): 29 to 66 s each on 4 vCPUs (AMD EPYC).", "PBE0-D3(BJ) relaxations and vibrations, in the DFT code, 3 runs (1 to 8 atoms): 5 to 3,151 s each on 4 vCPUs (AMD EPYC, Intel Xeon).", "single points in four functionals, with PBE0's charges and bond orders, in the DFT code, 2 runs (1 to 8 atoms): 7 to 141 s each on 4 vCPUs (AMD EPYC, Intel Xeon)."]}